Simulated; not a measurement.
{"formula": "BaCaMgSb2", "space_group": "Cmc2_1", "property": "phonon spectrum", "method": {"name": "harmonic phonons by finite displacements in r²SCAN+rVV10", "program": "The DFT code for the forces and phonopy 4.13 for the interpolation, with our own scripts for the force constants and sums", "known_error": "In our tests of r²SCAN on insulators without moments, the highest optical frequency at Γ, without any longitudinal shift, was typically 1.3% from the measured one (91 crystals) and the entropy at 298 K 1.2% (62), with nine in ten within about 6 and 4%, but one soft polar mode was 30% too low."}, "notes": ["The force constants are from frozen waves at 6 distinct wavevectors, on a superlattice that is at least 9 Å across.", "The LO–TO splitting is from Born charges and ε∞ found by perturbation theory with r²SCAN.", "The optical frequencies at Γ are without the shift of the longitudinal modes.", "On a superlattice under 10 Å across the displacements may be off by 5% or more, since it has few of the long waves on which they rest.", "The sums over the modes are given whether or not the crystal survives to each temperature, and leave out anharmonicity and thermal expansion.", "An instability between the calculated wavevectors could be missed, as could a weak one to a uniform strain.", "The Debye temperature is that of a Debye spectrum with the same mean frequency, and can lie far from the usual one, which rests on the sound waves.", "The dispersion's lines are in the reciprocal axes of the conventional cell, and run from Γ up to the wave that doubles the primitive cell. A point with * is interpolated, which is least sure for the lowest branches, and can make a real mode imaginary. At ζ = 0 the longitudinal modes have their shift for that direction. On a superlattice under 10 Å across, a low mode with * can be off by half or more, as one was in our test of HfVGe.", "Wavevectors q are in the reciprocal axes of the conventional cell. After ≡ comes the shortest equivalent one.", "The values leave out spin–orbit coupling.", "The remaining notes are on the crystal's structure and ground state.", "Without spin–orbit coupling, a narrow gap in r²SCAN+rVV10 of a compound of Sb, Te, Hg or Tl can be too wide as well as too narrow."], "values": {"has_imaginary_modes": false, "highest_frequency_cm-1": 281, "optical_frequencies_at_gamma_cm-1": [58, 61, 62, 62, 76, 80, 83, 86, 96, 98, 102, 105, 110, 114, 120, 143, 154, 160, 167, 171, 173, 183, 231, 249, 249, 261, 262], "highest_longitudinal_frequency_at_gamma_cm-1": 272, "frequencies_at_zone_boundary_cm-1": {"q = (1, 0, 0) ≡ (0, 1, 0)": [30, 40, 48, 48, 62, 63, 65, 75, 75, 83, 84, 91, 97, 98, 103, 112, 122, 131, 143, 154, 161, 168, 171, 181, 184, 227, 250, 257, 260, 262], "q = (0, 0, 1/2)": [42, 42, 47, 47, 55, 55, 80, 80, 85, 85, 88, 88, 94, 94, 106, 106, 119, 119, 152, 152, 164, 164, 174, 174, 217, 217, 253, 253, 261, 261], "q = (1, 0, 1/2) ≡ (0, 1, 1/2)": [46, 46, 56, 56, 71, 71, 74, 74, 80, 80, 87, 87, 96, 96, 98, 98, 122, 122, 151, 151, 164, 164, 175, 175, 211, 211, 255, 255, 261, 261], "q = (1/2, 1/2, 0)": [49, 53, 58, 69, 70, 77, 78, 81, 84, 86, 95, 99, 100, 105, 108, 118, 121, 126, 147, 149, 150, 157, 161, 189, 196, 200, 234, 252, 266, 281], "q = (1/2, 1/2, 1/2)": [50, 50, 67, 67, 75, 75, 79, 79, 83, 83, 92, 92, 105, 105, 114, 114, 122, 122, 152, 152, 156, 156, 176, 176, 198, 198, 243, 243, 274, 274]}, "dispersion_cm-1": {"(ζ, 0, 0)": {"ζ = 0": [0, 0, 0, 58, 61, 62, 62, 80, 80, 83, 86, 96, 98, 102, 105, 110, 114, 120, 143, 154, 160, 167, 173, 183, 198, 231, 249, 249, 261, 272], "ζ = 1/2*": [50, 52, 59, 65, 69, 78, 81, 82, 86, 86, 90, 98, 105, 105, 106, 118, 122, 126, 147, 148, 151, 157, 161, 189, 196, 200, 234, 252, 266, 281], "ζ = 1": [30, 40, 48, 48, 62, 63, 65, 75, 75, 83, 84, 91, 97, 98, 103, 112, 122, 131, 143, 154, 161, 168, 171, 181, 184, 227, 250, 257, 260, 262]}, "(0, ζ, 0)": {"ζ = 0": [0, 0, 0, 58, 61, 62, 63, 76, 81, 83, 86, 95, 98, 105, 106, 114, 119, 130, 143, 154, 160, 169, 171, 182, 183, 232, 249, 257, 261, 262], "ζ = 1/2*": [18, 25, 35, 50, 62, 66, 66, 71, 79, 84, 89, 90, 96, 104, 106, 110, 121, 131, 143, 154, 160, 168, 171, 181, 184, 229, 250, 257, 261, 262], "ζ = 1": [30, 40, 48, 48, 62, 63, 65, 75, 75, 83, 84, 91, 97, 98, 103, 112, 122, 131, 143, 154, 161, 168, 171, 181, 184, 227, 250, 257, 260, 262]}, "(0, 0, ζ)": {"ζ = 0": [0, 0, 0, 61, 62, 62, 64, 76, 80, 85, 86, 95, 101, 102, 105, 110, 115, 120, 149, 154, 167, 167, 171, 173, 200, 231, 249, 251, 261, 262], "ζ = 1/4*": [22, 26, 36, 58, 58, 61, 68, 78, 80, 84, 87, 95, 100, 101, 102, 106, 116, 121, 149, 158, 161, 169, 170, 175, 205, 228, 250, 252, 261, 261], "ζ = 1/2": [42, 42, 47, 47, 55, 55, 80, 80, 85, 85, 88, 88, 94, 94, 106, 106, 119, 119, 152, 152, 164, 164, 174, 174, 217, 217, 253, 253, 261, 261]}}, "density_of_states": {"bin_width_cm-1": 20, "percent_of_modes": [0, 2, 9, 16, 15, 14, 4, 10, 9, 4, 3, 2, 6, 6, 0]}, "mean_frequency_cm-1": 131, "mean_frequency_by_element_cm-1": {"Ba": 76, "Ca": 161, "Mg": 217, "Sb": 99}, "debye_temperature_of_the_mean_frequency_K": 250, "widest_gap_cm-1": 12, "branch_groups": [{"branches": 18, "range_cm-1": [0, 131], "kinetic_energy_percent": {"Sb": 60, "Ba": 33}}, {"branches": 12, "range_cm-1": [143, 281], "kinetic_energy_percent": {"Mg": 45, "Ca": 43, "Sb": 11}}], "zero_point_energy_meV_per_atom": 24.3, "vibrational_free_energy_meV_per_atom": {"50 K": 23, "100 K": 17, "200 K": -8, "298 K": -44, "600 K": -200, "1000 K": -467}, "vibrational_entropy_J_per_K_mol_atoms": {"50 K": 6.2, "100 K": 16.4, "200 K": 31.0, "298 K": 40.3, "600 K": 57.4, "1000 K": 70.1}, "isochoric_heat_capacity_J_per_K_mol_atoms": {"50 K": 10.8, "100 K": 18.5, "200 K": 22.9, "298 K": 24.0, "600 K": 24.7, "1000 K": 24.9}, "isochoric_specific_heat_at_298_K_J_per_g_K": 0.269, "mean_on_site_force_constant_N_per_m": {"Ba": 52, "Ca": 65, "Mg": 72, "Sb": 82}, "rms_displacement_along_one_axis_at_298_K_Å": {"Ba": 0.115, "Ca": 0.109, "Mg": 0.112, "Sb": 0.101}, "rms_displacement_along_one_axis_at_0_K_Å": {"Ba": 0.043, "Ca": 0.054, "Mg": 0.061, "Sb": 0.04}, "rms_displacement_by_axis_at_298_K_Å": {"Ba": {"a": 0.108, "b": 0.101, "c": 0.132}, "Ca": {"a": 0.105, "b": 0.121, "c": 0.099}, "Mg": {"a": 0.101, "b": 0.108, "c": 0.125}, "Sb": {"a": 0.091, "b": 0.1, "c": 0.111}}}, "structure": {"cell": {"a": 4.768, "b": 18.712, "c": 7.408}, "sites": [["Ba", "4a", 0, 0.1978, 0], ["Ca", "4a", 0, 0.0208, 0.2875], ["Mg", "4a", 0, 0.4068, 0.117], ["Sb", "4a", 0, 0.1643, 0.5167], ["Sb", "4a", 0, 0.4425, 0.5036]], "relaxed_in": "r²SCAN+rVV10", "starting_structure": "a guess, made by putting other elements into another crystal's structure, and relaxing or resizing it with learned potentials"}, "ground_state": {"method": "r²SCAN+rVV10", "program": "dft", "energy_above_hull_meV_per_atom": 0, "magnetic_order": "none"}, "notes_on_the_results": {"notes": ["The zone's boundary is listed only where a wave doubles the cell. The softest mode there has 70% of its kinetic energy on Sb and 13% on Ca, and moves the atoms mostly along c."]}, "run_times": {"this_property": ["r²SCAN+rVV10 single point (10 atoms, 192 k-points): 32 s on 4 vCPUs (AMD EPYC).", "r²SCAN+rVV10 single point, 80 runs: from 18 s (10 atoms, 192 k-points) to 56 s (20 atoms, 96 k-points) on 16 vCPUs (AMD EPYC), summing to 50 min.", "r²SCAN DFPT permittivity and Born charges with their ground state (10 atoms, 80 k-points, 270-point k-mesh for the density and further k-points of its own for the field's response): 1.8 min on 16 vCPUs (AMD EPYC).", "phonopy, phonon spectrum and thermal properties from given force constants (10 atoms): 2 s on 4 vCPUs (Intel Xeon).", "phonopy, phonon density of states from given force constants (10 atoms): 2 s on 4 vCPUs (Intel Xeon).", "phonopy, phonon dispersion from given force constants (10 atoms): 2 s on 4 vCPUs (Intel Xeon).", "Together these used 14 vCPU-hours."]}}